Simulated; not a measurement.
{"formula": "La2Tc2Br", "space_group": "P6_3/mmc", "property": "Bader charges", "method": {"name": "r²SCAN+rVV10, with Bader's analysis of the density", "program": "our DFT code", "known_error": "In our tests on over 100 crystals, our DFT code's and VASP's mean charges of an element differed by 0.01 e in the median, and by about 0.3 e at most, in perchlorates, where our DFT code's match a calculation with all the electrons."}, "notes": ["A Bader charge is not an oxidation state: in a salt it's usually smaller, and in an alloy it also counts how the atoms share the space.", "Our own script averages the atoms' charges, and gives any maximum of the density on a bond between two like atoms of a non-metal or metalloid to those atoms.", "Electrons between the atoms, as in an electride, count as an atom's unless the density has a maximum there."], "structure": {"cell": {"a": 4.127, "c": 17.778}, "sites": [["La", "4e", 0, 0, 0.118], ["Tc", "4f", "1/3", "2/3", 0.5179], ["Br", "2c", "1/3", "2/3", 0.25]], "relaxed_in": "r²SCAN+rVV10", "starting_structure": "a guess, made by putting other elements into another crystal's structure, and relaxing or resizing it with learned potentials"}, "values": {"mean_charges_e": {"La": 1.36, "Tc": -0.94, "Br": -0.83}, "mean_basin_volumes_Å3": {"La": 24.3, "Tc": 23.6, "Br": 35.4}}, "ground_state": {"method": "r²SCAN+rVV10", "program": "our DFT code", "energy_above_hull_meV_per_atom": 0, "magnetic_order": "none"}, "run_times": {"this_property": ["Our DFT code, r²SCAN+rVV10 single point with Bader charges (10 atoms, 432 k-points): 46 s on 4 vCPUs (Intel Xeon)."]}}